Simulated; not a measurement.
{"reaction": "PtCl2(CO)2 + Al(CH3)3 → Pt(CH3)Cl(CO)2 + Al(CH3)2Cl", "what": "Exchange of ligands in the gas: Cl on Pt changes places with CH3 on the Al of Al(CH3)3.", "about": "One reaction of two uncharged molecules in the gas. The first is a precursor for atomic layer or chemical vapour deposition, a fragment of one or the product of its earlier exchanges, and the other a co-reactant, etchant, by-product or radical that it may meet. Such reactions run where doses overlap, and are only analogues of those on a surface. The reaction was listed by rule, so the same pair may react faster in another way, and its molecules may never have been made. Each is taken as a monomer, though some, such as BH3 and many of Al's, dimerise. Formulas show which atoms are joined, and no multiple bonds.", "method": {"program": "PySCF 2.15.1, in Gaussian basis sets with density fitting. Elements beyond Kr have scalar-relativistic core potentials, and lighter ones no relativity.", "search": "The learned potential OrbMol-v2 searched each molecule's shapes, conformers and spins. It sought the path from random guesses with the bonds half made, and by drawing the free molecules together, and followed each saddle down on both sides. Isomers of one complex are taken to interconvert freely.", "structures": "The lowest few forms of each molecule and the lowest path's saddles were relaxed in ωB97X-D3(BJ), in def2-TZVP with def2-SVP on C and H. So were that path's intermediates, and the reactants' complex and the deepest one where the potential binds them by over 34 kJ/mol, in one whole spin. That functional also gave the harmonic vibrations (by finite differences), the dipoles, the Mayer bond orders and the Hirshfeld charges, whose free atoms are spherical, spin-restricted Hartree–Fock ones.", "energies": "Single points on those structures in def2-TZVPD, with no counterpoise correction. ωB97M-V is the main method, and each molecule has the spin that is lowest in it. Open shells are unrestricted, and so is a singlet saddle, pair's complex or molecule with a partly filled d shell, where ωB97X-D3(BJ) finds that lower. Those states were tested for stability only in that functional, from which the others start. The d⁰ molecules of Cr, Ru and Os were tested too, unless a doubt says otherwise, but are taken as open shells only where all four functionals prefer that by 8 kJ/mol or more, since exact exchange favours it. Other singlet molecules are restricted and untested. r²SCAN has no exact exchange, and usually puts barriers too low. Spin–orbit coupling is left out, but for the levels of free O, OH and halogen atoms, which are from separate first-order PBE0 runs in our DFT code.", "CCSD(T)": "On restricted Hartree–Fock orbitals with a frozen core, in def2-TZVPP, plus MP2's change on going to def2-QZVPP. It isn't extrapolated to a complete basis. Transition metals' outer s and p shells, and the d shells of Ga to Br and In to I, are correlated in these valence bases with no counterpoise correction, which overbinds their saddles and complexes (by up to 26 kJ/mol, or 39%, in a few tests in MP2).", "thermal_terms": "Ideal gases at 1 bar, of rigid rotors with unscaled harmonic vibrations, each in one conformer. The entropy of modes under about 100 cm⁻¹ is damped by Grimme's formula. All the methods share these terms.", "rates": "Transition-state theory from the free reactants over each saddle, with Eckart's tunnelling. That is in series with their meeting, as hard spheres 5 Å across, and with the products' parting, by detailed balance with such a meeting (or for a single product, with its falling apart at kT/h). They're forward rates, in the limit of high pressure, with any complex in a steady state. An error of 10 kJ/mol changes one eightfold at 300 °C. The shared entropies' error can be tenfold too, and isn't in the spread."}, "known_errors": ["Against measurements on small molecules, ωB97M-V missed three of our five marks. Its reaction enthalpies are off by 7 kJ/mol on average (8%) in 27 cases with no transition metal, which passed, and by 20 (24%) in 14 with one, which missed. Its 16 rates of abstraction are off threefold on average, which passed. Its 12 other rates are off twentyfold, and their changes between like cases by 106%, which missed. The worst are its only two of transition metals: Ti(NMe2)4 with NH3 is ten million times too slow, for no known reason, and Fe(CO)4 with H2, which changes spin, 20,000 times too fast. Its 20 activation energies are off by 7 kJ/mol (42%), which missed. In that order CCSD(T), which lacks that Ti case, is off by 6%, 16%, elevenfold, eightfold and 21%. Four more cases have no calculated rate. Nearly all the rates are of silanes and germanes, and none is of Mo, W, Ru, Rh or Ir, nor of an exchange between centres, a silylation, an addition to an oxo or a transfer of O.", "In 47 random cases with a rate, most of them small, a separate search from other random starts gave one over ten times higher in 1 (2%), by 300,000 times, and over ten times lower in 2.", "DFT refines only the potential's lowest saddle for a stage, unless that fails. "], "molecules": {"PtCl2(CO)2": {"spin": "singlet", "reacting_bonds": ["Pt–Cl 2.28 Å, order 0.81"], "charges_e": ["Pt +0.33"], "dipole_D": 5.68, "symmetry_number": 2}, "Al(CH3)3": {"spin": "singlet", "reacting_bonds": ["Al–C 1.96 Å, order 1.05"], "dipole_D": 0.01, "symmetry_number": 6}, "Pt(CH3)Cl(CO)2": {"spin": "singlet", "reacting_bonds": ["Pt–C 2.07 Å, order 0.87"], "charges_e": ["Pt +0.30"], "dipole_D": 3.94, "symmetry_number": 1}, "Al(CH3)2Cl": {"spin": "singlet", "reacting_bonds": ["Al–Cl 2.11 Å, order 1.14"], "charges_e": ["Al +0.58"], "dipole_D": 2.18, "symmetry_number": 2}}, "reaction_enthalpy_at_298_K_kJ_mol": {"ωB97M-V": -110.1, "PW6B95-D3(BJ)": -107.1, "PBE0-D3(BJ)": -106.4, "r²SCAN-D4": -106.4, "CCSD(T)": -114.8, "range": "8.4 kJ/mol, 8% of their mean size", "signs": "agree"}, "of_which_zero_point_kJ_mol": 5.1, "reaction_entropy_at_298_K_J_mol_K": 11.9, "ωB97M-V_reaction_free_energy_at_1_bar_kJ_mol": {"100 °C": -114.6, "200 °C": -115.9, "300 °C": -117.1, "400 °C": -118.3}, "paths": [{"whole_spin": "singlet", "tries": 192, "path": "The lowest that one search found. A lower one may exist.", "another_search": "Those tries were in two searches, and the other's path is 3.9 powers of ten slower at 300 °C in ωB97M-V.", "stages": [{"saddle_between": "the reactants' complex and the products' complex, by descents on the potential, whose saddle is like this one", "imaginary_mode_cm-1": "153i", "enthalpy_over_the_free_reactants_at_298_K_kJ_mol": {"ωB97M-V": -4.5, "PW6B95-D3(BJ)": -6.1, "PBE0-D3(BJ)": -8.3, "r²SCAN-D4": -9.2, "range": "4.7 kJ/mol, of values near zero", "signs": "agree"}, "of_which_zero_point_kJ_mol": 6.2, "entropy_at_298_K_J_mol_K": -186.8, "parting": ["Pt–Cl 2.45 Å, order 0.47", "Al–C 2.08 Å, order 0.75"], "forming": ["Pt–C 2.52 Å, order 0.24", "Al–Cl 2.32 Å, order 0.54"], "charge_on_the_first_reactants_atoms_e": 0.23, "structure_Å": "Pt 0.00 0.00 0.00; C -0.36 1.84 -0.15; O -0.55 2.95 -0.23; C -1.43 -0.59 -1.12; O -2.28 -0.96 -1.76; Cl 1.66 0.67 1.43; Cl -0.23 -2.12 1.21; Al 1.31 -2.62 -0.45; C 1.71 -0.93 -1.60; H 1.13 -0.62 -2.49; H 2.38 -0.13 -1.29; H 2.40 -1.70 -2.01; C 0.32 -3.85 -1.60; H 0.02 -4.76 -1.05; H 0.93 -4.19 -2.46; H -0.60 -3.42 -2.02; C 2.93 -3.06 0.53; H 2.78 -3.91 1.22; H 3.76 -3.34 -0.15; H 3.27 -2.20 1.14"}], "lowest_complexes_found": [{"what": "the products' complex", "enthalpy_over_the_free_reactants_at_298_K_kJ_mol": {"ωB97M-V": -187.4, "PW6B95-D3(BJ)": -182.0, "PBE0-D3(BJ)": -179.6, "r²SCAN-D4": -175.2, "range": "12.2 kJ/mol, 7% of their mean size", "signs": "agree"}, "entropy_at_298_K_J_mol_K": -168.3, "parting": ["Pt–Cl 3.35 Å, order 0.09", "Al–C 4.13 Å, order 0.00"], "forming": ["Pt–C 2.06 Å, order 0.91", "Al–Cl 2.18 Å, order 0.90"], "other_bonds_between_the_two": ["Cl–Al 2.39 Å, order 0.50"], "charge_on_the_first_reactants_atoms_e": 0.14}, {"what": "the reactants' complex", "enthalpy_over_the_free_reactants_at_298_K_kJ_mol": {"ωB97M-V": -47.8, "PW6B95-D3(BJ)": -46.8, "PBE0-D3(BJ)": -44.4, "r²SCAN-D4": -42.3, "range": "5.5 kJ/mol, 12% of their mean size", "signs": "agree"}, "entropy_at_298_K_J_mol_K": -169.6, "parting": ["Pt–Cl 2.31 Å, order 0.65", "Al–C 1.97 Å, order 1.02"], "forming": ["Pt–C 3.33 Å, order 0.06", "Al–Cl 2.50 Å, order 0.37"], "charge_on_the_first_reactants_atoms_e": 0.33}]}], "rates": {"°C": [100, 200, 300, 400], "log10_rate_constant_cm3_per_molecule_and_s": {"ωB97M-V": [-15.5, -15.5, -15.4, -15.3], "PW6B95-D3(BJ)": [-15.3, -15.3, -15.2, -15.2], "PBE0-D3(BJ)": [-15.0, -15.1, -15.0, -15.0], "r²SCAN-D4": [-14.9, -15.0, -15.0, -14.9], "range": [0.6, 0.5, 0.4, 0.4]}, "ωB97M-V_log10_chance_per_collision": [-6.0, -6.0, -5.9, -5.9], "ωB97M-V_limited_at_300_°C_by": "a saddle", "ωB97M-V_tunnelling_factor_at_the_highest_saddle": [1.0, 1.0, 1.0, 1.0]}, "doubts": ["Some of these results are doubtful; see the notes after them."], "notes_on_the_results": {"doubts": ["Its highest saddle lies below the free reactants in electronic energy, where transition-state theory overstates the rate. No barrier was sought on the way into the complex before it."]}, "run_times": ["search over shapes, conformers and spins, with the learned potential OrbMol-v2, 4 runs (7 to 13 atoms): 25 to 28 s each on 4 vCPUs (AMD EPYC, Intel Xeon).", "ωB97X-D3(BJ) relaxations and vibrations, and single points in four functionals, in PySCF (7 atoms): 2,332 s on 16 vCPUs (AMD EPYC).", "ωB97X-D3(BJ) relaxations and vibrations, and single points in four functionals, in PySCF, 2 runs (10 to 13 atoms): 141 to 320 s each on 4 vCPUs (AMD EPYC).", "ωB97X-D3(BJ) relaxations and vibrations, and single points in four functionals, in PySCF (10 atoms): 328 s on 8 vCPUs (AMD EPYC).", "search for a reaction's path, with the learned potential OrbMol-v2, 2 runs (20 atoms): 697 to 1,329 s each on 16 vCPUs (AMD EPYC).", "ωB97X-D3(BJ) saddle search and vibrations, and single points in four functionals, in PySCF, 2 runs (20 atoms): 2,263 to 5,069 s each on 16 vCPUs (AMD EPYC, Intel Xeon).", "ωB97X-D3(BJ) relaxation of a complex, its vibrations, and single points in four functionals, in PySCF, 4 runs (20 atoms): 2,326 to 3,604 s each on 16 vCPUs (AMD EPYC).", "CCSD(T) in a triple-zeta basis, and MP2 in that and a quadruple-zeta one, in PySCF, 2 runs (7 to 10 atoms): 822 to 1,500 s each on 16 vCPUs (AMD EPYC).", "CCSD(T) in a triple-zeta basis, and MP2 in that and a quadruple-zeta one, in PySCF, 2 runs (10 to 13 atoms): 167 to 398 s each on 8 vCPUs (AMD EPYC)."]}